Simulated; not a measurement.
{"material": "Fm-3m Rh(111) on Fm-3m ZrO₂(111)", "family": "metals on semiconductors and insulators", "design": {"substrate": "ZrO2 Fm-3m", "film": "Rh", "fit": 1}, "method": "One abrupt interface between two stoichiometric slabs in vacuum, at 0 K, with the film strained to the substrate. Each crystal was relaxed beforehand in r²SCAN+rVV10 in VASP. The learned potential PET-MAD ranked its faces and endings, and with D3 chose the arrangement, and but for a ferromagnet set the film's thinning and inner displacements and each slab's far face, which DFT holds as they are. r²SCAN+rVV10 in our DFT code (PAW, 480 eV, dipole correction) relaxed up to 6 Å on each side of the interface, and the same atoms of each slab alone, for up to three pairs of endings. The values are those of the pair with the highest work of separation less what its two cuts cost in the potential. Band edges are those of the unstrained bulk crystals in HSE06, plus any spin–orbit shift from r²SCAN in VASP, lined up by the atoms' potentials in each slab's middle, and followed to the interface along any field there.", "check_against_measurements": {"summary": "The barriers were compared with published measurements on 249 pairs, whatever face was measured and with a pair's two barriers related by its measured gap, and were 0.45 eV off for electrons and 0.53 for holes (root mean square), with the largest misses on wide gaps. Their differences between two substrates under one metal beat predicting none, though for electrons only narrowly without the gaps of over 5 eV, but those between two metals on one substrate didn't: they were 0.44 eV off against 0.38, though 70% of those measured at 0.2 eV or more had the right sign. The works were compared with those of 62 pairs, mostly from liquid drops on ceramics or glass and then raised by 28% (the median by which the solid metals' calculated surface energies exceed their liquids' measured surface tensions), and were 0.76 J/m² too high on average, most of all on nitrides, SiC and diamond, and their differences were worse than predicting none (1.04 against 0.54 J/m²). The dipole is unchecked. Where two metals' barriers were calculated to differ by 0.65 eV or more, the measured difference was typically a third of that, so a ranking of metals is the calculation's, and may not hold in real contacts. The 25 electron barriers that were calculated at 0.6 eV or less, with 1.5 eV or more for holes, were 0.5 eV too low on average. About a fifth of the library was added after this comparison: most of its magnets, ordered alloys and semimetals, every crystal of over 24 atoms, and those with Pr, Nd or a noble gas. Eleven electron barriers with those metals, seven of them Cr's, were then 0.77 eV off, or 0.43 without Cr on BN, which was 2.2 eV too low. Three more were stopped unfinished.", "properties": {"electron barrier": {"bar": "missed, with an error in a change of substrate of 0.63 eV, against a bar of 0.40 and 1.31 for predicting no change", "least_change_taken_as_resolved": "0.65 eV"}, "hole barrier": {"bar": "missed, with an error in a change of substrate of 0.80 eV, against a bar of 0.40 and 1.71 for predicting no change", "least_change_taken_as_resolved": "0.8 eV"}}, "failed": {"a barrier's change between two metals on one substrate": "an error of 0.44 eV, against a bar of 0.40 and 0.38 for predicting no change", "work of separation": "an error in a change of 1.04 J/m², against a bar of 0.45 and 0.54 for predicting no change"}}, "known_limit": "Against measurements of liquid metals on crystals with a gap, this method's works of separation did worse than predicting no change. They are those of ideal, clean faces, and can be many times the measured ones, above all on diamond, SiC and nitrides. Our DFT code often warns that a k-mesh, which is shifted off Γ, lacks the crystal's symmetry. For 107 bulk crystals with that warning, the HSE06 gaps were within 0.1 eV of VASP's. Its effect on the slabs is untested.", "warnings": ["Nothing tests whether the two crystals would react, or whether this interface could be grown. Other faces, endings or oxygen contents can give very different values."], "substrate": {"formula": "ZrO2", "space_group": "Fm-3m", "lattice_lengths_A": [5.081, 5.081, 5.081], "face": "(111)", "cells_in_the_ending": 1, "outer_planes_before_relaxing": "O, Zr at 0.7 Å, O at 1.5 Å, O at 2.9 Å", "hse06_gap_eV": 5.0, "spin_orbit_coupling_included": true, "bare_ionisation_energy_eV": 7.88, "bare_electron_affinity_eV": 2.88}, "film": {"formula": "Rh", "space_group": "Fm-3m", "lattice_lengths_A": [3.795, 3.795, 3.795], "face": "(111)", "cells_in_the_ending": 1, "outer_planes_before_relaxing": "Rh, Rh at 2.2 Å", "bare_work_function_eV": 5.19}, "fit": "7 cells of Rh(111) on 4 of ZrO₂(111), with [3-1-2] along [10-1], in 44.7 Å² and 126 atoms; the film is strained by +1.2% and +1.2% in the plane and −0.5% along its normal", "values": {"electron_barrier_eV": 2.07, "hole_barrier_eV": 2.92, "work_of_separation_J_per_m2": 1.51, "shortest_distance_across_A": 2.09, "interface_dipole_eV": 0.23}, "standard_errors": {}, "definitions": {"electron_barrier_eV": "The substrate's conduction edge less the Fermi level.", "hole_barrier_eV": "The Fermi level less the substrate's valence edge.", "work_of_separation_J_per_m2": "The energy to part the interface into two relaxed slabs, with the film still strained.", "shortest_distance_across_A": "The shortest distance between an atom of the substrate and one of the film.", "interface_dipole_eV": "How far joining raises the film's levels against the substrate's, from where a common vacuum level puts them."}, "search": ["the learned potential PET-MAD, with D3's dispersion, relaxed 32 placings, and has a work of separation of 1.67 J/m² for this one", "ZrO₂ ends, before relaxing and in one cell of its face, in O, Zr at 0.7 Å, O at 1.5 Å, O at 2.9 Å"], "other_endings": [], "bonding": "shortest distance across 2.09 Å (Rh–O, the film's atom first); contacts within 1.17 times their covalent radii and 0.7 Å of both atoms' shortest: Rh–O 6.7 per nm² at 2.09 Å, Rh–Zr 8.9 per nm² at 2.63–3.32 Å", "structure": {"cell_A": [[7.185, 0.0, 0.0], [-3.593, 6.223, 0.0], [0.0, 0.0, 46.08]], "symbols": "O Zr O O Zr O O Zr O O Zr O O Zr O O Zr O O Zr O O Zr O O Zr O O Zr O O Zr O O Zr O O Zr O O Zr O O Zr O O Zr O O Zr O O Zr O O Zr O O Zr O O Zr O O Zr O O Zr O O Zr O O Zr O O Zr O O Zr O O Zr O Rh Rh Rh Rh Rh Rh Rh Rh Rh Rh Rh Rh Rh Rh Rh Rh Rh Rh Rh Rh Rh Rh Rh Rh Rh Rh Rh Rh Rh Rh Rh Rh Rh Rh Rh Rh Rh Rh Rh Rh Rh Rh", "substrate_atoms": 84, "positions_from_the_learned_potential_A": [[0.0, 2.07, 7.02], [3.59, 6.21, 7.82], [1.8, 1.04, 8.56], [3.59, 6.22, 9.96], [1.79, 1.03, 10.71], [0.0, 2.07, 11.44], [1.8, 1.04, 12.91], [0.0, 2.07, 13.64], [-0.0, 0.0, 14.37], [0.0, 2.07, 15.84], [-0.0, 0.0, 16.57], [1.8, 1.04, 17.31], [-0.0, 0.0, 18.77], [1.8, 1.04, 19.51], [0.0, 2.07, 20.24], [1.8, 0.93, 21.76], [0.01, 2.08, 22.43], [7.03, 0.09, 23.28], [0.19, 2.21, 24.75], [7.18, 0.0, 25.34], [1.76, 0.77, 26.26], [-1.79, 5.19, 7.02], [5.39, 3.1, 7.82], [0.0, 4.15, 8.56], [5.39, 3.11, 9.96], [-0.0, 4.15, 10.71], [-1.8, 5.18, 11.44], [-0.0, 4.15, 12.91], [-1.8, 5.19, 13.64], [5.39, 3.11, 14.37], [-1.8, 5.19, 15.84], [-1.8, 3.11, 16.57], [-0.0, 4.15, 17.31], [-1.8, 3.11, 18.77], [-0.0, 4.15, 19.51], [-1.8, 5.19, 20.24], [-0.1, 4.2, 21.76], [-1.8, 5.19, 22.4], [5.38, 2.93, 23.28], [-1.8, 5.19, 24.48], [5.39, 3.11, 25.34], [-0.22, 4.31, 26.26], [3.6, 2.07, 7.02], [-0.0, 6.21, 7.82], [5.39, 1.04, 8.56], [0.0, 6.22, 9.96], [5.38, 1.03, 10.71], [3.59, 2.07, 11.44], [5.39, 1.04, 12.91], [3.59, 2.07, 13.64], [3.59, 0.0, 14.37], [3.59, 2.07, 15.84], [3.59, 0.0, 16.57], [5.39, 1.04, 17.31], [3.59, 0.0, 18.77], [5.39, 1.04, 19.51], [3.59, 2.07, 20.24], [5.39, 1.04, 21.63], [3.58, 2.08, 22.43], [3.75, 0.09, 23.28], [3.38, 2.17, 24.75], [3.59, 0.01, 25.34], [5.39, 1.04, 25.9], [1.8, 5.19, 7.02], [1.79, 3.1, 7.82], [3.59, 4.15, 8.56], [1.8, 3.11, 9.96], [3.59, 4.15, 10.71], [1.8, 5.18, 11.44], [3.59, 4.15, 12.91], [1.8, 5.19, 13.64], [1.8, 3.11, 14.37], [1.8, 5.19, 15.84], [1.8, 3.11, 16.57], [3.59, 4.15, 17.31], [1.8, 3.11, 18.77], [3.59, 4.15, 19.51], [1.8, 5.19, 20.24], [3.69, 4.21, 21.76], [1.8, 5.17, 22.43], [1.8, 3.11, 22.84], [1.81, 4.95, 24.75], [1.79, 3.11, 25.72], [3.83, 4.25, 26.25], [3.33, 2.81, 39.06], [4.87, 2.51, 36.94], [4.35, 4.0, 34.79], [3.33, 2.82, 32.59], [4.86, 2.54, 30.43], [4.31, 3.99, 28.25], [0.76, 1.92, 39.06], [2.3, 1.63, 36.94], [1.79, 3.11, 34.79], [0.77, 1.92, 32.59], [2.33, 1.62, 30.46], [1.79, 3.11, 28.36], [2.82, 0.15, 39.06], [0.76, 6.07, 36.94], [3.84, 1.33, 34.79], [2.82, 0.14, 32.6], [0.74, 6.06, 30.44], [3.84, 1.35, 28.34], [5.38, 1.03, 39.06], [-0.26, 0.74, 36.94], [-0.78, 2.22, 34.79], [5.38, 1.03, 32.62], [-0.24, 0.73, 30.43], [-0.76, 2.21, 28.34], [3.84, 5.48, 39.06], [-1.8, 5.18, 36.94], [1.27, 0.44, 34.79], [3.84, 5.49, 32.6], [-1.8, 5.18, 30.39], [1.29, 0.49, 28.26], [-1.29, 3.7, 39.06], [0.25, 3.4, 36.94], [-0.27, 4.89, 34.79], [-1.3, 3.7, 32.6], [0.22, 3.39, 30.46], [-0.23, 4.85, 28.26], [1.28, 4.59, 39.06], [2.82, 4.29, 36.94], [2.3, 5.78, 34.79], [1.27, 4.59, 32.59], [2.81, 4.32, 30.46], [2.28, 5.76, 28.34]], "relaxed_positions_A": [[0.0, 2.07, 7.02], [3.59, 6.21, 7.82], [1.8, 1.04, 8.56], [3.59, 6.22, 9.96], [1.79, 1.03, 10.71], [0.0, 2.07, 11.44], [1.8, 1.04, 12.91], [0.0, 2.07, 13.64], [0.0, 0.0, 14.37], [0.0, 2.07, 15.84], [0.0, 0.0, 16.57], [1.8, 1.04, 17.31], [0.0, 0.0, 18.77], [1.8, 1.04, 19.51], [0.0, 2.07, 20.24], [1.8, 0.92, 21.75], [0.01, 2.08, 22.45], [7.03, 0.09, 23.28], [0.2, 2.21, 24.73], [7.18, -0.01, 25.35], [1.75, 0.78, 26.26], [-1.79, 5.19, 7.02], [5.39, 3.1, 7.82], [0.0, 4.15, 8.56], [5.39, 3.11, 9.96], [-0.0, 4.15, 10.71], [-1.8, 5.18, 11.44], [0.0, 4.15, 12.91], [-1.8, 5.19, 13.64], [5.39, 3.11, 14.37], [-1.8, 5.19, 15.84], [-1.8, 3.11, 16.57], [0.0, 4.15, 17.31], [-1.8, 3.11, 18.77], [0.0, 4.15, 19.51], [-1.8, 5.19, 20.24], [-0.1, 4.2, 21.75], [-1.8, 5.18, 22.41], [5.38, 2.93, 23.28], [-1.8, 5.19, 24.48], [5.39, 3.11, 25.35], [-0.21, 4.31, 26.26], [3.6, 2.07, 7.02], [-0.0, 6.21, 7.82], [5.39, 1.04, 8.56], [0.0, 6.22, 9.96], [5.38, 1.03, 10.71], [3.59, 2.07, 11.44], [5.39, 1.04, 12.91], [3.59, 2.07, 13.64], [3.59, 0.0, 14.37], [3.59, 2.07, 15.84], [3.59, 0.0, 16.57], [5.39, 1.04, 17.31], [3.59, 0.0, 18.77], [5.39, 1.04, 19.51], [3.59, 2.07, 20.24], [5.39, 1.04, 21.62], [3.58, 2.08, 22.45], [3.75, 0.08, 23.27], [3.37, 2.18, 24.74], [3.59, 0.0, 25.35], [5.39, 1.04, 25.88], [1.8, 5.19, 7.02], [1.79, 3.1, 7.82], [3.59, 4.15, 8.56], [1.8, 3.11, 9.96], [3.59, 4.15, 10.71], [1.8, 5.18, 11.44], [3.59, 4.15, 12.91], [1.8, 5.19, 13.64], [1.8, 3.11, 14.37], [1.8, 5.19, 15.84], [1.8, 3.11, 16.57], [3.59, 4.15, 17.31], [1.8, 3.11, 18.77], [3.59, 4.15, 19.51], [1.8, 5.19, 20.24], [3.69, 4.21, 21.75], [1.8, 5.17, 22.45], [1.8, 3.11, 22.82], [1.81, 4.95, 24.74], [1.8, 3.11, 25.75], [3.84, 4.24, 26.26], [3.33, 2.8, 39.1], [4.87, 2.51, 36.98], [4.35, 3.99, 34.83], [3.33, 2.82, 32.63], [4.86, 2.53, 30.47], [4.31, 3.99, 28.27], [0.77, 1.92, 39.1], [2.3, 1.62, 36.98], [1.79, 3.1, 34.83], [0.77, 1.91, 32.63], [2.32, 1.61, 30.5], [1.79, 3.11, 28.38], [2.82, 0.14, 39.1], [0.76, 6.06, 36.98], [3.84, 1.33, 34.83], [2.82, 0.14, 32.64], [0.75, 6.05, 30.47], [3.85, 1.34, 28.37], [5.39, 1.03, 39.1], [-0.26, 0.73, 36.98], [-0.78, 2.21, 34.83], [5.38, 1.03, 32.66], [-0.24, 0.73, 30.47], [-0.77, 2.21, 28.37], [3.85, 5.47, 39.1], [-1.8, 5.17, 36.98], [1.28, 0.44, 34.83], [3.85, 5.49, 32.63], [-1.8, 5.18, 30.42], [1.3, 0.48, 28.28], [-1.29, 3.69, 39.1], [0.25, 3.4, 36.98], [-0.26, 4.88, 34.83], [-1.3, 3.7, 32.63], [0.23, 3.39, 30.5], [-0.24, 4.85, 28.28], [1.28, 4.58, 39.1], [2.82, 4.28, 36.98], [2.3, 5.77, 34.83], [1.27, 4.59, 32.63], [2.82, 4.31, 30.5], [2.29, 5.78, 28.37]], "largest_force_eV_per_A": 0.037}, "run_times": ["structure search with the learned potential PET-MAD and D3 (126 atoms): 266 s on 16 vCPUs (Intel Xeon).", "r²SCAN+rVV10 potentials and edges of a bulk crystal in our DFT code (3 atoms): 3 s on 16 vCPUs (AMD EPYC).", "HSE06 band edges of a bulk crystal in our DFT code (3 atoms): 7 s on 16 vCPUs (Intel Xeon).", "r²SCAN+rVV10 relaxation of a slab in our DFT code, 3 runs (42 to 126 atoms): 29 to 634 s each on 16 vCPUs (AMD EPYC).", "r²SCAN+rVV10 single point of a slab in our DFT code (126 atoms): 167 s on 60 vCPUs (AMD EPYC).", "r²SCAN+rVV10 single point of a slab in our DFT code, 2 runs (42 to 84 atoms): 66 to 113 s each on 16 vCPUs (Intel Xeon)."]}